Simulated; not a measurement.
{"property": "how strain changes a point defect's energies", "host": "zinc-blende GaAs", "formula": "GaAs", "defect": "Sb on a site of Ga", "symbol": "Sb_Ga", "method": "Plane-wave PAW DFT, in a supercell of 256 sites with one k-point away from Γ, Gaussian smearing of 0.01 eV and no symmetry, at 0 K and without vibrations, dispersion or spin–orbit coupling. Each charge starts from its own lowest site, structure and spin, which a search of many sites, rebonded shapes and random moves had found in r²SCAN and HSE06, without strain. HSE06 relaxed the atoms to 0.005 eV/Å without strain, and to 0.01 at each strain of the series. DD-r²SCAN and r²SCAN each moved the atoms again, without strain. Each method has its own lattice and elastic constants, and its cutoff's middle is 390 eV in HSE06, 450 eV in DD-r²SCAN and 450 eV in r²SCAN. DD-r²SCAN is a dielectric-dependent global hybrid on r²SCAN, whose 8.6% of exact exchange is the inverse of r²SCAN's optical permittivity. G₀W₀ gives only the slope of the host's gap, on r²SCAN's orbitals and lattice and among 6×6×6 k-points, and warned that its gap or screening isn't converged. Each relaxed cell was searched for lower electronic states, with an open shell's net spin held. A strained one starts from the unstrained structure and magnetic order, so another form may come lower under strain. Dipoles come from the stress less the perfect supercell's, averaged over the defect's own symmetry. Charged formation energies have Kumagai and Oba's correction, with r²SCAN's static permittivity and its slope in the strain. Their dipoles take the band edge's own slope, in place of the program's estimated offset.", "known_error": "Against measurements, and as a share of their mean size, HSE06 missed the volumes of 12 dopants in Si, Ge, GaAs and diamond by 20% on average, the pressure shifts of 16 levels in Si, Ge, GaAs and InP by 19%, and the traceless dipoles of 6 defects in Si and diamond by 26%, with every clear sign right. Most of those levels' shifts are largely the band's own. No other host was checked, and so no oxide or nitride.", "definitions": "Strain and stress are positive in tension. The conventional cell's a lies along x and its b in the plane of x and y, and tensors are listed as xx, yy, zz, yz, xz and xy. The elastic dipole is minus the formation energy's slope in the strain, with the atoms' chemical potentials fixed. The relaxation volume is that energy's slope in the pressure, where 1 Å³ is 6.24 meV/GPa. It's the crystal's change of volume at a fixed number of sites. An atom's listed neighbours are only its nearest, and may leave out bonds that are over about a tenth longer. A charged defect's values depend on where its electrons go, and have the Fermi level tied to the valence band's top unless they name the conduction band. Where a strain splits either edge, dipoles and slopes take its mean, while the series takes the highest valence state and the lowest conduction one. Under biaxial strain the crystal is a film on the named plane with a free face, and under uniaxial stress a bar along the named direction with free sides, both by linear elasticity.", "notes": [], "host_crystal": {"space_group": "F-43m", "a_b_c_Å": {"HSE06": [5.684, 5.684, 5.684], "DD-r²SCAN": [5.658, 5.658, 5.658], "r²SCAN": [5.668, 5.668, 5.668]}, "volume_per_atom_Å3": {"HSE06": 22.95, "DD-r²SCAN": 22.64, "r²SCAN": 22.76}, "bulk_modulus_GPa": {"HSE06": 72, "DD-r²SCAN": 75, "r²SCAN": 72}, "elastic_constants_in_HSE06_GPa": {"C11": 117, "C12": 50, "C44": 60}, "band_gap_eV": {"HSE06": 1.28, "DD-r²SCAN": 1.4, "r²SCAN": 0.96}, "gap_under_pressure_meV_per_GPa": {"HSE06": 117.0, "DD-r²SCAN": 113.9, "r²SCAN": 110.7, "G₀W₀": 123.9}, "dipole_to_add_per_unit_charge_for_the_conduction_band_in_HSE06_eV": [8.4, 8.4, 8.4, 0.0, 0.0, 0.0]}, "states": [{"charge": 2, "net_spin_μB": 0, "structure_in_HSE06": {"point_group_within_0.04_Å": "-43m", "in_words": "One Sb has 4 As at 2.61 Å, and lies on a site of Ga, which in the perfect crystal has 4 neighbours at a mean 2.46 Å.", "nearest_atoms_Å": ["Sb 0.00 0.00 0.00", "As -1.51 -1.51 -1.51", "As 1.51 1.51 -1.51", "As 1.51 -1.51 1.51", "As -1.51 1.51 1.51"]}, "Bader_charges_and_volumes_in_HSE06": "Sb +0.54 e and 27.2 Å³; the perfect host's As -0.82 e and 29.4 Å³; the perfect host's Ga +0.82 e and 16.5 Å³", "elastic_dipole_eV": {"HSE06": [7.2, 7.2, 7.2, 0.0, 0.0, 0.0], "DD-r²SCAN": [7.6, 7.6, 7.6, 0.0, 0.0, 0.0], "r²SCAN": [7.7, 7.7, 7.7, 0.0, 0.0, 0.0]}, "relaxation_volume_Å3": {"HSE06": 16.1, "DD-r²SCAN": 16.3, "r²SCAN": 17.1}, "relaxation_volume_with_the_Fermi_level_at_the_conduction_band_Å3": {"HSE06": 53.6, "DD-r²SCAN": 52.8, "r²SCAN": 52.5}, "slopes_of_the_formation_energy": {"meV_per_%_of_biaxial_strain": {"(0 0 1)": {"HSE06": -83, "DD-r²SCAN": -87, "r²SCAN": -88}}, "meV_per_%_of_strain_under_uniaxial_stress": {"[1 1 0]": {"HSE06": -41, "DD-r²SCAN": -43, "r²SCAN": -43}}}}, {"charge": 1, "net_spin_μB": 1, "structure_in_HSE06": {"point_group_within_0.04_Å": "-43m", "in_words": "One Sb has 4 As at 2.68 Å, and lies on a site of Ga, which in the perfect crystal has 4 neighbours at a mean 2.46 Å. The largest moments, in μB, are 0.14 on As, 0.14 on As, 0.14 on As and 0.14 on As.", "nearest_atoms_Å": ["Sb 0.00 0.00 0.00", "As -1.55 -1.55 -1.55", "As 1.55 1.55 -1.55", "As 1.55 -1.55 1.55", "As -1.55 1.55 1.55"]}, "Bader_charges_and_volumes_in_HSE06": "Sb +0.58 e and 28.0 Å³", "elastic_dipole_eV": {"HSE06": [8.1, 8.1, 8.1, 0.0, 0.0, 0.0], "DD-r²SCAN": [8.6, 8.6, 8.6, 0.0, 0.0, 0.0], "r²SCAN": [8.5, 8.5, 8.5, 0.0, 0.0, 0.0]}, "relaxation_volume_Å3": {"HSE06": 18.0, "DD-r²SCAN": 18.3, "r²SCAN": 18.9}, "relaxation_volume_with_the_Fermi_level_at_the_conduction_band_Å3": {"HSE06": 36.8, "DD-r²SCAN": 36.6, "r²SCAN": 36.6}, "slopes_of_the_formation_energy": {"meV_per_%_of_biaxial_strain": {"(0 0 1)": {"HSE06": -93, "DD-r²SCAN": -98, "r²SCAN": -98}}, "meV_per_%_of_strain_under_uniaxial_stress": {"[1 1 0]": {"HSE06": -46, "DD-r²SCAN": -48, "r²SCAN": -48}}}}, {"charge": 0, "net_spin_μB": 0, "structure_in_HSE06": {"point_group_within_0.04_Å": "-43m", "in_words": "One Sb has 4 As at 2.74 Å, and lies on a site of Ga, which in the perfect crystal has 4 neighbours at a mean 2.46 Å.", "nearest_atoms_Å": ["Sb 0.00 0.00 0.00", "As -1.58 -1.58 -1.58", "As 1.58 1.58 -1.58", "As 1.58 -1.58 1.58", "As -1.58 1.58 1.58"]}, "Bader_charges_and_volumes_in_HSE06": "Sb +0.62 e and 28.5 Å³", "elastic_dipole_eV": {"HSE06": [9.5, 9.5, 9.5, 0.0, 0.0, 0.0], "DD-r²SCAN": [10.0, 10.0, 10.0, 0.0, 0.0, 0.0], "r²SCAN": [9.9, 9.9, 9.9, 0.0, 0.0, 0.0]}, "relaxation_volume_Å3": {"HSE06": 21.1, "DD-r²SCAN": 21.3, "r²SCAN": 21.8}, "slopes_of_the_formation_energy": {"meV_per_%_of_biaxial_strain": {"(0 0 1)": {"HSE06": -109, "DD-r²SCAN": -114, "r²SCAN": -113}}, "meV_per_%_of_strain_under_uniaxial_stress": {"[1 1 0]": {"HSE06": -53, "DD-r²SCAN": -56, "r²SCAN": -56}}}}], "levels": [{"transition": "(+2/+1)", "above_the_valence_band_eV": {"HSE06": 0.76, "DD-r²SCAN": 0.7, "r²SCAN": 0.47}, "growth_of_its_distance_from_the_valence_band_meV_per_GPa": {"HSE06": 12, "DD-r²SCAN": 13, "r²SCAN": 11}, "growth_of_its_distance_from_the_conduction_band_meV_per_GPa": {"HSE06": 105, "DD-r²SCAN": 101, "r²SCAN": 100}}, {"transition": "(+1/0)", "above_the_valence_band_eV": {"HSE06": 1.09, "DD-r²SCAN": 1.09, "r²SCAN": 0.84}, "growth_of_its_distance_from_the_valence_band_meV_per_GPa": {"HSE06": 19, "DD-r²SCAN": 19, "r²SCAN": 18}, "growth_of_its_distance_from_the_conduction_band_meV_per_GPa": {"HSE06": 98, "DD-r²SCAN": 95, "r²SCAN": 92}}], "agreement_of_the_methods": "Each of the defect's volumes and slopes has 3 methods. Of the 15 that aren't close to zero, they agree on every sign, and their range is a median 5% of the largest size. They agree on the order of the charges' volumes.", "series_in_HSE06": {"hydrostatic_pressure": {"volume_change_%": [-1.5, 0.0, 1.5], "pressure_GPa": [1.12, 0.0, -1.04], "band_gap_eV": [1.413, 1.285, 1.158], "charge_+2": {"change_in_formation_energy_meV": [108, 0, -104], "the_same_at_the_conduction_band_meV": [365, 0, -357], "mean_distance_from_Sb_to_its_4_nearest_As_Å": [2.6, 2.611, 2.621]}, "charge_+1": {"change_in_formation_energy_meV": [123, 0, -118], "the_same_at_the_conduction_band_meV": [251, 0, -245], "mean_distance_from_Sb_to_its_4_nearest_As_Å": [2.673, 2.683, 2.695]}, "charge_0": {"change_in_formation_energy_meV": [144, 0, -140], "mean_distance_from_Sb_to_its_4_nearest_As_Å": [2.729, 2.74, 2.75]}, "(+2/+1)_above_the_valence_band_eV": [0.77, 0.756, 0.742], "(+1/0)_above_the_valence_band_eV": [1.115, 1.094, 1.072]}, "biaxial_strain_on_(0 0 1)": {"strain_%": [-2.0, -1.0, 0.0, 1.0, 2.0], "stress_GPa": [-2.67, -1.29, 0.0, 1.2, 2.32], "volume_change_per_unit_strain": 1.15, "band_gap_eV": [1.392, 1.342, 1.285, 1.114, 0.947], "rise_of_the_valence_top_beyond_its_mean_slope_meV": [82, 39, 0, 72, 141], "what_spin–orbit_coupling_would_add_to_that_rise_meV": [1, 1, 0, -29, -48], "charge_+2": {"change_in_formation_energy_meV": [327, 159, 0, 61, 114], "the_same_at_the_conduction_band_meV": [542, 274, 0, -280, -561], "mean_distance_from_Sb_to_its_4_nearest_As_Å": [2.595, 2.603, 2.611, 2.619, 2.627]}, "charge_+1": {"change_in_formation_energy_meV": [259, 129, 0, -23, -53], "the_same_at_the_conduction_band_meV": [366, 187, 0, -194, -391], "mean_distance_from_Sb_to_its_4_nearest_As_Å": [2.667, 2.675, 2.683, 2.692, 2.7]}, "charge_0": {"change_in_formation_energy_meV": [198, 104, 0, -114, -235], "mean_distance_from_Sb_to_its_4_nearest_As_Å": [2.723, 2.732, 2.74, 2.747, 2.755]}, "(+2/+1)_above_the_valence_band_eV": [0.687, 0.726, 0.756, 0.672, 0.589], "(+1/0)_above_the_valence_band_eV": [1.033, 1.069, 1.094, 1.003, 0.912]}, "uniaxial_stress_along_[1 1 0]": {"strain_%": [-1.0, 0.0, 1.0], "stress_GPa": [-1.25, 0.0, 1.19], "volume_change_per_unit_strain": 0.56, "band_gap_eV": [1.27, 1.285, 1.2], "rise_of_the_valence_top_beyond_its_mean_slope_meV": [59, 0, 34], "what_spin–orbit_coupling_would_add_to_that_rise_meV": [-24, 0, -7], "charge_+2": {"change_in_formation_energy_meV": [158, 0, 28], "the_same_at_the_conduction_band_meV": [129, 0, -142], "mean_distance_from_Sb_to_its_4_nearest_As_Å": [2.607, 2.611, 2.615]}, "charge_+1": {"change_in_formation_energy_meV": [98, 0, -19], "the_same_at_the_conduction_band_meV": [84, 0, -104], "mean_distance_from_Sb_to_its_4_nearest_As_Å": [2.679, 2.683, 2.687]}, "charge_0": {"change_in_formation_energy_meV": [40, 0, -71], "mean_distance_from_Sb_to_its_4_nearest_As_Å": [2.734, 2.74, 2.741]}, "(+2/+1)_above_the_valence_band_eV": [0.696, 0.756, 0.709], "(+1/0)_above_the_valence_band_eV": [1.036, 1.094, 1.042]}}, "run_times": ["HSE06 relaxation and search for lower states of the perfect supercell, in the DFT code (256 atoms): 90 s on one H200.", "HSE06 relaxation and search for lower states, in the DFT code, 3 runs (256 atoms): 89 to 132 s each on one H100.", "HSE06 relaxations and searches for lower states under strain of the perfect supercell, in the DFT code, 3 runs (256 atoms): 169 to 311 s each on one H200.", "HSE06 relaxations and searches for lower states under strain, in the DFT code, 3 runs (256 atoms): 643 to 703 s each on one H100.", "DD-r²SCAN relaxation and search for lower states of the perfect supercell, in the DFT code (256 atoms): 122 s on one H200.", "DD-r²SCAN relaxation and search for lower states, in the DFT code, 3 runs (256 atoms): 120 to 185 s each on one H100.", "r²SCAN relaxation and search for lower states of the perfect supercell, in the DFT code (256 atoms): 281 s on 32 vCPUs (AMD EPYC).", "r²SCAN relaxation and search for lower states, in the DFT code, 3 runs (256 atoms): 456 to 1,534 s each on 32 vCPUs (AMD EPYC 9755)."]}